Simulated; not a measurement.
{"series": "F in elemental metals, at vacancies", "what_changes": "the host", "about": "These values are gathered from the members' own records, and the series may have further members that aren't given here. A pair of members is compared in the methods that have both. The methods disagree on it if two put it in opposite orders, each by more than any stated margin, and it's otherwise too close to tell if one is within that margin. Signs are counted likewise. A percentage is null where the mean size is within the margin. Agreement between methods doesn't show that they're right.", "quantities": [{"quantity": "the static solution energy from the guest's element, with the removed atom going to its own pure element, in eV", "methods_and_checks": [{"for": ["Al", "Ti", "V", "Cu", "Zr", "Nb", "Mo", "Ru", "Rh", "Pd", "Ag", "Hf", "Ta", "β-Ta", "W", "β-W", "Re", "Os", "Ir", "Pt", "Au"], "about": "The guest's element is taken as F₂ gas. Calculated in VASP, in an ideal crystal, at r²SCAN's structures, which began from learned potentials' searches. The other methods are single points. We found no sound measurement for this sort of guest and host, so these values are unchecked."}, {"for": ["Co", "fcc Co", "Ni"], "about": "The guest's element is taken as F₂ gas. Calculated in VASP, in an ideal crystal, at RPBE's structures, which began from learned potentials' searches. The other methods are single points. We found no sound measurement for this sort of guest and host, so these values are unchecked."}], "members": [{"member": "Al", "note": "Its own record lists a doubt.", "r²SCAN": -2.45, "r²SCAN+rVV10": -2.48, "PBEsol": -2.34, "RPBE": -2.12}, {"member": "Ti", "r²SCAN": -2.28, "r²SCAN+rVV10": -2.29, "PBEsol": -1.98, "RPBE": -1.68}, {"member": "V", "note": "Its own record lists a doubt.", "r²SCAN": -1.19, "r²SCAN+rVV10": -1.21, "PBEsol": -0.92, "RPBE": -0.61}, {"member": "Co", "RPBE": 0.74, "r²SCAN": 0.03, "PBEsol": 0.93}, {"member": "fcc Co", "RPBE": 0.78, "r²SCAN": 0.39, "PBEsol": 0.85}, {"member": "Ni", "RPBE": 0.6, "r²SCAN": 0.24, "PBEsol": 0.67}, {"member": "Cu", "note": "Its own record lists a doubt.", "r²SCAN": -0.74, "r²SCAN+rVV10": -0.73, "PBEsol": -0.36, "RPBE": -0.49}, {"member": "Zr", "r²SCAN": -2.5, "r²SCAN+rVV10": -2.5, "PBEsol": -2.14, "RPBE": -1.86}, {"member": "Nb", "r²SCAN": -1.12, "r²SCAN+rVV10": -1.12, "PBEsol": -0.65, "RPBE": -0.47}, {"member": "Mo", "r²SCAN": 1.05, "r²SCAN+rVV10": 1.07, "PBEsol": 1.2, "RPBE": 1.42}, {"member": "Ru", "r²SCAN": 1.67, "r²SCAN+rVV10": 1.71, "PBEsol": 2.1, "RPBE": 2.07}, {"member": "Rh", "r²SCAN": 0.92, "r²SCAN+rVV10": 0.98, "PBEsol": 1.56, "RPBE": 1.34}, {"member": "Pd", "note": "Its own record lists a doubt.", "r²SCAN": -0.14, "r²SCAN+rVV10": -0.14, "PBEsol": 0.39, "RPBE": 0.17}, {"member": "Ag", "note": "Its own record lists a doubt.", "r²SCAN": -1.73, "r²SCAN+rVV10": -1.74, "PBEsol": -1.28, "RPBE": -1.36}, {"member": "Hf", "r²SCAN": -2.1, "r²SCAN+rVV10": -2.08, "PBEsol": -1.79, "RPBE": -1.62}, {"member": "Ta", "r²SCAN": -0.66, "r²SCAN+rVV10": -0.66, "PBEsol": -0.2, "RPBE": -0.08}, {"member": "β-Ta", "note": "Ta has 5 kinds of site, and its lowest vacancy found is on the Wyckoff site 8i with or without the guest.", "r²SCAN": -0.41, "r²SCAN+rVV10": -0.41, "PBEsol": -0.14, "RPBE": 0.14}, {"member": "W", "r²SCAN": 2.23, "r²SCAN+rVV10": 2.25, "PBEsol": 2.2, "RPBE": 2.48}, {"member": "β-W", "note": "W has 2 kinds of site, and its lowest vacancy found is on the Wyckoff site 6c with or without the guest.", "r²SCAN": 2.43, "r²SCAN+rVV10": 2.45, "PBEsol": 2.54, "RPBE": 2.7}, {"member": "Re", "r²SCAN": 1.45, "r²SCAN+rVV10": 1.51, "PBEsol": 1.94, "RPBE": 2.0}, {"member": "Os", "r²SCAN": 2.94, "r²SCAN+rVV10": 2.98, "PBEsol": 3.26, "RPBE": 3.29}, {"member": "Ir", "r²SCAN": 1.73, "r²SCAN+rVV10": 1.75, "PBEsol": 2.03, "RPBE": 2.02}, {"member": "Pt", "note": "Its own record lists a doubt.", "r²SCAN": 0.27, "r²SCAN+rVV10": 0.25, "PBEsol": 0.61, "RPBE": 0.67}, {"member": "Au", "note": "Its own record lists a doubt.", "r²SCAN": -1.13, "r²SCAN+rVV10": -1.13, "PBEsol": -0.65, "RPBE": -0.72}], "agreement": {"margin": 0.03, "all methods": {"on_each_member's_sign": {"agree": 21, "disagree": 2, "too_close_to_tell": 1}, "on_each_pair's_order": {"agree": 264, "disagree": 8, "too_close_to_tell": 4}}, "PBEsol against r²SCAN": {"on_each_member's_sign": {"agree": 22, "disagree": 1, "too_close_to_tell": 1}, "on_each_pair's_order": {"agree": 268, "disagree": 6, "too_close_to_tell": 2}, "mean_difference": 0.372, "mean_absolute_difference_as_percent_of_the_mean_size": 28.3, "mean_absolute_difference_in_changes_between_members_as_percent_of_their_mean_size": 11.0}, "RPBE against r²SCAN": {"on_each_member's_sign": {"agree": 21, "disagree": 2, "too_close_to_tell": 1}, "on_each_pair's_order": {"agree": 266, "disagree": 5, "too_close_to_tell": 5}, "mean_difference": 0.438, "mean_absolute_difference_as_percent_of_the_mean_size": 33.1, "mean_absolute_difference_in_changes_between_members_as_percent_of_their_mean_size": 8.4}, "r²SCAN+rVV10 against r²SCAN": {"on_each_member's_sign": {"agree": 21, "disagree": 0}, "on_each_pair's_order": {"agree": 208, "disagree": 0, "too_close_to_tell": 2}, "mean_difference": 0.0105, "mean_absolute_difference_as_percent_of_the_mean_size": 1.3, "mean_absolute_difference_in_changes_between_members_as_percent_of_their_mean_size": 1.4}}}, {"quantity": "the static binding energy of an interstitial guest to the vacancy, positive where they attract, in eV", "methods_and_checks": [{"for": ["Al", "Ti", "V", "Cu", "Zr", "Nb", "Mo", "Ru", "Rh", "Pd", "Ag", "Hf", "Ta", "β-Ta", "W", "β-W", "Re", "Os", "Ir", "Pt", "Au"], "about": "Calculated in VASP, in an ideal crystal, at r²SCAN's structures, which began from learned potentials' searches. The other methods are single points. We found no sound measurement for this sort of guest and host, so these values are unchecked."}, {"for": ["Co", "fcc Co", "Ni"], "about": "Calculated in VASP, in an ideal crystal, at RPBE's structures, which began from learned potentials' searches. The other methods are single points. We found no sound measurement for this sort of guest and host, so these values are unchecked."}], "members": [{"member": "Al", "note": "Its own record lists a doubt.", "r²SCAN": 1.09, "r²SCAN+rVV10": 1.09, "PBEsol": 0.95, "RPBE": 0.96}, {"member": "Ti", "r²SCAN": 0.64, "r²SCAN+rVV10": 0.63, "PBEsol": 0.63, "RPBE": 0.66}, {"member": "V", "note": "Its own record lists a doubt.", "r²SCAN": 1.28, "r²SCAN+rVV10": 1.31, "PBEsol": 1.45, "RPBE": 1.4}, {"member": "Co", "RPBE": 2.7, "r²SCAN": 2.74, "PBEsol": 3.07}, {"member": "fcc Co", "RPBE": 2.3, "r²SCAN": 2.16, "PBEsol": 2.65}, {"member": "Ni", "RPBE": 2.42, "r²SCAN": 2.39, "PBEsol": 2.79}, {"member": "Cu", "note": "Its own record lists a doubt.", "r²SCAN": 2.08, "r²SCAN+rVV10": 2.23, "PBEsol": 2.25, "RPBE": 1.86}, {"member": "Zr", "r²SCAN": 0.56, "r²SCAN+rVV10": 0.55, "PBEsol": 0.56, "RPBE": 0.6}, {"member": "Nb", "r²SCAN": 1.63, "r²SCAN+rVV10": 1.68, "PBEsol": 1.84, "RPBE": 1.73}, {"member": "Mo", "r²SCAN": 3.47, "r²SCAN+rVV10": 3.56, "PBEsol": 3.44, "RPBE": 3.33}, {"member": "Ru", "r²SCAN": 4.25, "r²SCAN+rVV10": 4.39, "PBEsol": 4.53, "RPBE": 4.17}, {"member": "Rh", "r²SCAN": 3.26, "r²SCAN+rVV10": 3.44, "PBEsol": 3.64, "RPBE": 3.19}, {"member": "Pd", "note": "Its own record lists a doubt.", "r²SCAN": 2.29, "r²SCAN+rVV10": 2.48, "PBEsol": 2.75, "RPBE": 2.2}, {"member": "Ag", "note": "Its own record lists a doubt.", "r²SCAN": 1.27, "r²SCAN+rVV10": 1.42, "PBEsol": 1.6, "RPBE": 1.1}, {"member": "Hf", "r²SCAN": 0.74, "r²SCAN+rVV10": 0.72, "PBEsol": 0.7, "RPBE": 0.86}, {"member": "Ta", "r²SCAN": 1.87, "r²SCAN+rVV10": 1.91, "PBEsol": 2.13, "RPBE": 1.96}, {"member": "β-Ta", "note": "Ta has 5 kinds of site, and its lowest vacancy found is on the Wyckoff site 8i with or without the guest.", "r²SCAN": 1.7, "r²SCAN+rVV10": 1.72, "PBEsol": 1.7, "RPBE": 1.75}, {"member": "W", "r²SCAN": 4.21, "r²SCAN+rVV10": 4.3, "PBEsol": 4.14, "RPBE": 4.05}, {"member": "β-W", "note": "W has 2 kinds of site, and its lowest vacancy found is on the Wyckoff site 6c with or without the guest.", "r²SCAN": 3.37, "r²SCAN+rVV10": 3.41, "PBEsol": 3.35, "RPBE": 3.35}, {"member": "Re", "r²SCAN": 3.49, "r²SCAN+rVV10": 3.6, "PBEsol": 3.76, "RPBE": 3.58}, {"member": "Os", "r²SCAN": 5.31, "r²SCAN+rVV10": 5.44, "PBEsol": 5.57, "RPBE": 5.24}, {"member": "Ir", "r²SCAN": 3.97, "r²SCAN+rVV10": 4.13, "PBEsol": 4.4, "RPBE": 3.95}, {"member": "Pt", "note": "Its own record lists a doubt.", "r²SCAN": 2.61, "r²SCAN+rVV10": 2.83, "PBEsol": 3.07, "RPBE": 2.49}, {"member": "Au", "note": "Its own record lists a doubt.", "r²SCAN": 1.35, "r²SCAN+rVV10": 1.56, "PBEsol": 1.74, "RPBE": 1.18}], "agreement": {"margin": 0.03, "all methods": {"on_each_member's_sign": {"agree": 24, "disagree": 0}, "on_each_pair's_order": {"agree": 264, "disagree": 9, "too_close_to_tell": 3}}, "PBEsol against r²SCAN": {"on_each_member's_sign": {"agree": 24, "disagree": 0}, "on_each_pair's_order": {"agree": 268, "disagree": 5, "too_close_to_tell": 3}, "mean_difference": 0.207, "mean_absolute_difference_as_percent_of_the_mean_size": 9.7, "mean_absolute_difference_in_changes_between_members_as_percent_of_their_mean_size": 15.4}, "RPBE against r²SCAN": {"on_each_member's_sign": {"agree": 24, "disagree": 0}, "on_each_pair's_order": {"agree": 269, "disagree": 3, "too_close_to_tell": 4}, "mean_difference": -0.0292, "mean_absolute_difference_as_percent_of_the_mean_size": 4.0, "mean_absolute_difference_in_changes_between_members_as_percent_of_their_mean_size": 8.5}, "r²SCAN+rVV10 against r²SCAN": {"on_each_member's_sign": {"agree": 21, "disagree": 0}, "on_each_pair's_order": {"agree": 207, "disagree": 0, "too_close_to_tell": 3}, "mean_difference": 0.0933, "mean_absolute_difference_as_percent_of_the_mean_size": 4.0, "mean_absolute_difference_in_changes_between_members_as_percent_of_their_mean_size": 5.7}}}]}